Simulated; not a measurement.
{"property": "local vibrational modes of a defect", "host": "monoclinic HfO₂", "formula": "HfO2", "defect": "Si on a site of Hf paired with an interstitial N", "symbol": "Si_Hf–N_i", "charge": "+3", "space_group_of_the_host": "P2_1/c", "series": ["Local modes of an interstitial N paired with another defect, in monoclinic HfO₂", "Local modes of Si_Hf–N_i in monoclinic HfO₂, by charge", "Local modes of Si_Hf–N_i(+3) across hosts"], "method": "Every value is calculated by DFT, and not measured, in the plane-wave PAW program VASP 6.6.1, and is in the meta-GGA r²SCAN unless it's under another method's name. The cell has 96 sites, on the lattice of r²SCAN in our DFT code, with one mean-value k-point, a cutoff of 500 eV and the PAW files Hf_sv_GW, N_GW_new, O_GW_new and Si. Its charge has a uniform background, and its forces no correction for that. Each run began with a rough one in PBEsol, from neutral atoms, whose mismatch in charge can set off a BRMIX warning there. The form and spin that it starts from were the lowest at this charge in HSE06, in a search of many sites, shapes and spins in our DFT code, on an earlier build, in which this charge is stable for some Fermi levels. That leaves out states whose carrier spreads into the host's bands. Such a search misses a lower form in about 4% of cases. r²SCAN relaxed that start, and moved each light atom (N#2 and Si#1) by ±0.02 Å along three axes. The other force constants began as the perfect supercell's in r²SCAN, with guessed springs for new bonds. Those that a local mode needs were then calculated, by further moves along it, until at least 95% of it lay along calculated moves. That analysis is by our own code. To compare methods, the screened hybrid HSE06 and the GGAs PBEsol and RPBE were each set to relax the defect in that cell, and to move it there along the highest of those modes, up to three (only the highest of a degenerate set), allowing for a small change in their shape. All keep that one lattice. Each method's own would change its values. There is no dispersion term, spin–orbit coupling, temperature or zero-point expansion of the lattice.", "lab_check": "For modes of heavier atoms, r²SCAN passed a check against 45 measured lines in semiconductors, with none in an oxide. It found no mode for one. Its harmonic values of the rest were 2.0% off on average and 9% at worst, and its changes between defects in one host were 8% off, with the right sign in 269 of the 270 that were over 3%. HSE06 was about 2% off, and PBEsol and RPBE 3 to 4% too low. Over both H and heavier atoms, 45 isotope shifts were 4.6% off. Most of the measured lines were read in abstracts, reviews and tables, and no mode in a gap of the host's bands was among them.", "known_error": "In 95 defects in oxides, nitrides and other crystals with wide gaps, a cell of about twice this size changed local modes by 0.5% on average and 2.6% at most, but for one that relaxed otherwise. A 2×2×2 k-mesh changed those of about 120 defects by 0.2% on average and 3% at most. Harder PAW files at 950 eV changed 115 defects' modes by 0.5% on average and 7% at most. Moving every atom changed three defects' by at most 0.2%. A mode near a band's edge can count as local in one cell and not in another, and one can be missed if it's weakly localised, above all in a gap, or if it lies mostly on a displaced neighbour. Under 1,000 cm⁻¹ HSE06's values, which come from its forces, are now and then rough. ", "definitions": "A local mode here lies outside the perfect crystal's phonon bands (over 1% above their top, or in a gap and 2.5% clear of them), and has at least 30% of its kinetic energy on the light atoms and their neighbours. The defect's other atoms may have modes of their own, which are given apart, and only where they were calculated and lie over 2% above the bands. The point group is that of the atoms within about 3 Å of the defect, to 0.05 Å. Modes that it makes degenerate are given as one, at their mean, since the cell's shape and its k-points can split them, and can lower the point group too. Wavenumbers are harmonic unless they're called anharmonic, and are for each element's commonest isotope. Whether a mode shows in infrared absorption or Raman scattering isn't calculated. A light atom's force constants and own wavenumbers are with every other atom held, along its three principal axes, and aren't lines of a spectrum. Its quartiles are those of the wavenumbers among which its kinetic energy along that axis is shared once all atoms move. Inside the host's bands these are rough, since they rest mostly on the perfect crystal's force constants, and are no sharp lines. A small v is a vacancy.", "structure_in_r²SCAN": {"shape": "One Si lies 0.88 Å from a 7-fold site of Hf, with 4 O at 1.70 to 1.78 Å and 1 N at 1.87 Å. One N lies between the sites, with 3 O at 1.36 to 1.44 Å, 1 Si at 1.87 Å and 1 Hf at 2.76 Å. Those two atoms are 1.87 Å apart.", "point_group": "C1", "atoms_Å": {"Si#1": "0.000 0.000 0.000", "N#2": "1.758 0.512 0.357", "O#3": "2.145 1.517 -0.481", "O#4": "2.670 -0.529 0.367", "O#5": "1.806 0.994 1.710", "O#6": "0.086 -1.219 -1.185", "O#7": "-0.703 1.179 1.041", "O#8": "-0.173 -1.227 1.245", "O#9": "-0.289 1.108 -1.365", "Hf#10": "3.456 -0.271 2.381", "O#11": "2.444 -4.345 -3.178"}, "largest_force_left_eV/Å": 0.007}, "electrons_in_r²SCAN": {"net_spin_μB": 0, "least_gap_within_one_spin_at_the_k_point_eV": 4.81, "energies_of_other_net_spins_above_it_unrelaxed_eV": {"2 μB": 4.82}}, "top_of_the_host's_phonon_bands_in_r²SCAN": "820 cm⁻¹, from the force constants of a perfect cell of 144 sites. Those lack the long-range field of the longest longitudinal optical waves, which may lie higher, or in a gap. Without that field a gap among the optical bands can also close, and a mode in it then isn't listed.", "local_modes": [{"r²SCAN_wavenumber_cm⁻¹": 1138, "degeneracy": 1, "lies": "39% above the host's phonon bands", "shares_of_its_kinetic_energy": {"N#2": 0.73, "O#3": 0.13, "O#4": 0.07, "O#5": 0.04, "Si#1": 0.03}, "moves_for_a_longest_of_1": {"Si#1": "-0.13 -0.05 -0.04", "N#2": "0.96 0.27 0.12", "O#3": "-0.27 -0.26 0.11", "O#4": "-0.27 0.12 -0.02", "O#5": "-0.14 -0.07 -0.16"}, "changes_of_bonds_with_those_moves": {"N#2–O#3": -0.73, "N#2–O#4": -0.7, "N#2–O#5": -0.41, "Si#1–N#2": 1.14, "N#2–Hf#10": -0.6}, "isotopes_in_r²SCAN": [{"change": "¹⁵N in place of ¹⁴N at N#2", "wavenumber_cm⁻¹": 1110, "shift_cm⁻¹": -27.6}, {"change": "³⁰Si in place of ²⁸Si at Si#1", "wavenumber_cm⁻¹": 1137, "shift_cm⁻¹": -1.2}], "by_method_cm⁻¹": {"r²SCAN": 1138, "HSE06": 1176, "PBEsol": 1104, "RPBE": 1094}, "methods'_range_as_%_of_their_mean": 7.3}, {"r²SCAN_wavenumber_cm⁻¹": 887, "degeneracy": 1, "lies": "8% above the host's phonon bands", "shares_of_its_kinetic_energy": {"N#2": 0.59, "O#3": 0.21, "O#5": 0.06, "O#4": 0.02}, "moves_for_a_longest_of_1": {"Si#1": "-0.03 -0.09 0.01", "N#2": "0.29 -0.76 0.58", "O#3": "0.13 0.43 -0.34", "O#4": "-0.11 0.05 -0.14", "O#5": "-0.21 0.22 0.02", "O#7": "-0.02 0.05 0.02", "O#8": "0.01 0.04 -0.04", "O#9": "0.02 0.06 -0.04"}, "changes_of_bonds_with_those_moves": {"N#2–O#3": 1.4, "N#2–O#4": -0.88, "N#2–O#5": -0.21, "Si#1–N#2": 0.22, "N#2–Hf#10": -0.83, "Si#1–O#6": -0.1, "Si#1–O#8": -0.13, "Si#1–O#9": 0.12}, "isotopes_in_r²SCAN": [{"change": "¹⁵N in place of ¹⁴N at N#2", "wavenumber_cm⁻¹": 870, "shift_cm⁻¹": -16.8}, {"change": "¹⁸O in place of ¹⁶O at O#3", "wavenumber_cm⁻¹": 878, "shift_cm⁻¹": -9.7}], "by_method_cm⁻¹": {"r²SCAN": 887, "HSE06": 985, "PBEsol": 868, "RPBE": 855}, "methods'_range_as_%_of_their_mean": 14.5}, {"r²SCAN_wavenumber_cm⁻¹": 852, "degeneracy": 1, "lies": "4% above the host's phonon bands, but so near them that the longest longitudinal optical waves, which the cell lacks, may reach it", "shares_of_its_kinetic_energy": {"N#2": 0.36, "O#4": 0.34, "O#3": 0.06, "Si#1": 0.05, "O#5": 0.04, "O#6": 0.04, "O#7": 0.02}, "moves_for_a_longest_of_1": {"Si#1": "-0.12 0.16 0.15", "N#2": "-0.03 0.70 0.72", "O#3": "-0.05 0.06 -0.38", "O#4": "0.43 -0.71 -0.36", "O#5": "-0.30 0.03 0.06", "O#6": "0.01 -0.23 -0.20", "O#7": "0.10 -0.15 -0.13", "O#11": "-0.10 0.11 0.04"}, "changes_of_bonds_with_those_moves": {"N#2–O#3": 0.2, "N#2–O#4": 1.35, "N#2–O#5": -0.85, "Si#1–N#2": 0.35, "N#2–Hf#10": -0.31, "Si#1–O#6": 0.53, "Si#1–O#7": -0.47}, "isotopes_in_r²SCAN": [{"change": "¹⁵N in place of ¹⁴N at N#2", "wavenumber_cm⁻¹": 843, "shift_cm⁻¹": -9.2}, {"change": "³⁰Si in place of ²⁸Si at Si#1", "wavenumber_cm⁻¹": 851, "shift_cm⁻¹": -1.0}, {"change": "¹⁸O in place of ¹⁶O at O#4", "wavenumber_cm⁻¹": 841, "shift_cm⁻¹": -11.0}], "by_method_cm⁻¹": {"r²SCAN": 852, "HSE06": 926, "PBEsol": 831, "RPBE": 827}, "methods'_range_as_%_of_their_mean": 11.6}, {"r²SCAN_wavenumber_cm⁻¹": 831, "degeneracy": 1, "lies": "1% above the host's phonon bands, but so near them that the longest longitudinal optical waves, which the cell lacks, may reach it", "shares_of_its_kinetic_energy": {"Si#1": 0.21, "O#6": 0.19, "O#4": 0.09, "O#11": 0.06, "O#7": 0.05, "O#5": 0.04, "N#2": 0.04}, "moves_for_a_longest_of_1": {"Si#1": "-0.02 0.58 0.55", "N#2": "0.01 -0.46 -0.07", "O#3": "0.07 -0.09 0.24", "O#4": "-0.35 0.58 0.16", "O#5": "0.24 -0.20 -0.36", "O#6": "-0.01 -0.74 -0.67", "O#7": "0.16 -0.38 -0.32", "O#8": "-0.03 -0.09 -0.01", "O#9": "-0.03 0.04 -0.14", "O#11": "-0.40 0.38 0.10"}, "changes_of_bonds_with_those_moves": {"N#2–O#3": 0.11, "N#2–O#4": -1.02, "N#2–O#5": -0.18, "Si#1–N#2": -0.38, "Si#1–O#6": 1.8, "Si#1–O#7": -1.26, "Si#1–O#9": 0.19}, "isotopes_in_r²SCAN": [{"change": "¹⁵N in place of ¹⁴N at N#2", "wavenumber_cm⁻¹": 829, "shift_cm⁻¹": -1.7}, {"change": "³⁰Si in place of ²⁸Si at Si#1", "no_value": "It then mixes with other modes, or no longer counts as local."}, {"change": "¹⁸O in place of ¹⁶O at O#6", "no_value": "It then mixes with other modes, or no longer counts as local."}]}], "light_atoms_in_r²SCAN": [{"atom": "N#2", "neighbours_Å": {"O#3": 1.364, "O#4": 1.384, "O#5": 1.437, "Si#1": 1.866, "Hf#10": 2.755}, "principal_axes": [{"axis": "-0.96 -0.24 -0.17", "force_constant_eV/Å²": 52.8, "own_wavenumber_cm⁻¹": 1013, "quartiles_cm⁻¹": [850, 1140, 1140]}, {"axis": "0.13 -0.85 0.51", "force_constant_eV/Å²": 30.3, "own_wavenumber_cm⁻¹": 767, "quartiles_cm⁻¹": [610, 890, 890]}, {"axis": "-0.26 0.46 0.85", "force_constant_eV/Å²": 25.2, "own_wavenumber_cm⁻¹": 700, "quartiles_cm⁻¹": [510, 760, 850]}]}, {"atom": "Si#1", "neighbours_Å": {"O#6": 1.702, "O#7": 1.722, "O#8": 1.757, "O#9": 1.782, "N#2": 1.866}, "principal_axes": [{"axis": "-0.03 0.75 0.66", "force_constant_eV/Å²": 40.3, "own_wavenumber_cm⁻¹": 626, "quartiles_cm⁻¹": [390, 600, 830]}, {"axis": "0.44 0.60 -0.67", "force_constant_eV/Å²": 28.4, "own_wavenumber_cm⁻¹": 525, "quartiles_cm⁻¹": [390, 520, 620]}, {"axis": "0.90 -0.27 0.35", "force_constant_eV/Å²": 25.4, "own_wavenumber_cm⁻¹": 497, "quartiles_cm⁻¹": [310, 470, 550]}]}], "bonds_by_method_Å": {"mean from N#2 to O#3 and O#4": {"r²SCAN": 1.374, "HSE06": 1.363, "PBEsol": 1.374, "RPBE": 1.382}, "mean from Si#1 to O#6, O#7 and O#8": {"r²SCAN": 1.727, "HSE06": 1.723, "PBEsol": 1.738, "RPBE": 1.741}}, "host_crystal": {"primitive_cell_Å": ["5.1136 0.0000 -0.0068", "0.0000 5.1816 0.0000", "-0.8647 0.0000 5.2237"], "supercell_matrices": {"96 sites": [[0, 0, -2], [2, 0, 1], [-1, -2, 0]]}}, "run_times": ["r²SCAN relaxation, force constants and local modes, in VASP, in the small cell (97 atoms): 4,598 s on 32 vCPUs (AMD EPYC).", "HSE06 relaxation and displacements, in VASP, in the small cell (97 atoms): 7,118 s on 32 vCPUs (AMD EPYC).", "PBEsol relaxation and displacements, in VASP, in the small cell (97 atoms): 1,281 s on 16 vCPUs (AMD EPYC).", "RPBE relaxation and displacements, in VASP, in the small cell (97 atoms): 1,699 s on 16 vCPUs (AMD EPYC).", "r²SCAN single point at another spin, in VASP, in the small cell (97 atoms): 229 s on 32 vCPUs (AMD EPYC)."]}